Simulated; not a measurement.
{"series": "Adsorption of ethyl compounds, EtX, on hydroxylated α-Al₂O₃(0001), with 15.3 bridging OH per nm²", "what_changes": "the head group X", "about": "These values are gathered from the members' own records, and the series may have further members that aren't given here. A pair of members is compared in the methods that have both. The methods disagree on it if two put it in opposite orders, each by more than any stated margin, and it's otherwise too close to tell if one is within that margin. Signs are counted likewise. A percentage is null where the mean size is within the margin. Agreement between methods doesn't show that they're right.", "quantities": [{"quantity": "adsorption energy, in eV", "methods_and_checks": ["Plane-wave PAW DFT, with one adsorbate in a periodic slab's cell. A learned potential proposed the poses, r²SCAN+rVV10 relaxed the best, and the other functionals took its lowest structure, which they relaxed again on metals and left as it was elsewhere, so another form may be lower in them. Each value is for the lowest structure found in which the adsorbate stays whole, counted from the clean slab and the free adsorbate, and is negative for binding. A member that reacted in every start, or in effect in its lowest structure, is missing. Reactions weren't searched for and no barrier was calculated, so a member with no remark on a lower product may be only metastable too. Members can also differ in their cell, as each one's coverage shows, and unlike surfaces in their slab's thickness and in how fully they're ended."], "members": [{"member": "C2H6", "note": "0.7 per nm²; no bond to the surface; its class is unchecked against measurements", "r²SCAN+rVV10": -0.27, "rev-vdW-DF2": -0.24, "RPBE-D3": -0.32, "HSE06-D3": -0.3, "ωB97M-V": -0.29}, {"member": "EtNH2", "note": "0.7 per nm²; hydrogen-bonded; its class is unchecked against measurements", "r²SCAN+rVV10": -0.63, "rev-vdW-DF2": -0.59, "RPBE-D3": -0.63, "HSE06-D3": -0.64, "ωB97M-V": -0.62}, {"member": "EtOH", "note": "0.7 per nm²; hydrogen-bonded; its class is unchecked against measurements", "r²SCAN+rVV10": -0.78, "rev-vdW-DF2": -0.73, "RPBE-D3": -0.72, "HSE06-D3": -0.78, "ωB97M-V": -0.74}, {"member": "EtSH", "note": "0.7 per nm²; hydrogen-bonded; its class is unchecked against measurements", "r²SCAN+rVV10": -0.58, "rev-vdW-DF2": -0.53, "RPBE-D3": -0.6, "HSE06-D3": -0.66, "ωB97M-V": -0.55}, {"member": "EtCOOH", "note": "0.7 per nm²; hydrogen-bonded; its class is unchecked against measurements", "r²SCAN+rVV10": -1.04, "rev-vdW-DF2": -0.97, "RPBE-D3": -0.94, "HSE06-D3": -1.03, "ωB97M-V": -0.96}, {"member": "EtI", "note": "0.7 per nm²; hydrogen-bonded; its class is unchecked against measurements", "r²SCAN+rVV10": -0.53, "rev-vdW-DF2": -0.48, "RPBE-D3": -0.57, "HSE06-D3": -0.63, "ωB97M-V": -0.55}], "agreement": {"margin": 0.05, "all methods": {"on_each_member's_sign": {"agree": 6, "disagree": 0}, "on_each_pair's_order": {"agree": 12, "disagree": 0, "too_close_to_tell": 3}}, "rev-vdW-DF2 against r²SCAN+rVV10": {"on_each_member's_sign": {"agree": 6, "disagree": 0}, "on_each_pair's_order": {"agree": 13, "disagree": 0, "too_close_to_tell": 2}, "mean_difference": 0.0483, "mean_absolute_difference_as_percent_of_the_mean_size": 7.6, "mean_absolute_difference_in_changes_between_members_as_percent_of_their_mean_size": 4.9}, "RPBE-D3 against r²SCAN+rVV10": {"on_each_member's_sign": {"agree": 6, "disagree": 0}, "on_each_pair's_order": {"agree": 13, "disagree": 0, "too_close_to_tell": 2}, "mean_difference": 0.00833, "mean_absolute_difference_as_percent_of_the_mean_size": 7.0, "mean_absolute_difference_in_changes_between_members_as_percent_of_their_mean_size": 23.0}, "HSE06-D3 against r²SCAN+rVV10": {"on_each_member's_sign": {"agree": 6, "disagree": 0}, "on_each_pair's_order": {"agree": 12, "disagree": 0, "too_close_to_tell": 3}, "mean_difference": -0.035, "mean_absolute_difference_as_percent_of_the_mean_size": 6.0, "mean_absolute_difference_in_changes_between_members_as_percent_of_their_mean_size": 17.4}, "ωB97M-V against r²SCAN+rVV10": {"on_each_member's_sign": {"agree": 6, "disagree": 0}, "on_each_pair's_order": {"agree": 13, "disagree": 0, "too_close_to_tell": 2}, "mean_difference": 0.02, "mean_absolute_difference_as_percent_of_the_mean_size": 5.2, "mean_absolute_difference_in_changes_between_members_as_percent_of_their_mean_size": 15.1}}}]}